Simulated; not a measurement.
{"material": "R3c BiAlO₃(11-20) on F-43m AlSb(110)", "family": "junctions of semiconductors and insulators", "design": {"substrate": "AlSb", "film": "BiAlO3", "fit": 1}, "method": "One abrupt interface between two stoichiometric slabs in vacuum, at 0 K, with the film strained to the substrate. Indices are on the axes of each space group's standard setting. Each crystal was relaxed beforehand in r²SCAN+rVV10 in VASP. The learned potential PET-MAD ranked its faces and endings, and with D3 chose the arrangement, and but for magnetic metals and some other magnets set the film's thinning and inner displacements and each slab's far face, which DFT holds as they are. r²SCAN+rVV10 in our DFT code (PAW, 480 eV, dipole correction) relaxed up to 6 Å on each side of the interface, and the same atoms of each slab alone, for up to three pairs of endings. The values are those of the pair with the highest work of separation less the cost of its two cuts, which is the potential's less what the bare slabs gain in DFT. That pair's bare film is then compared, by its shape, with a table, made once beforehand, of the substrates that this library's calculations relaxed for the same cut of its face. Here the most like of them lies clearly above the lowest in a cell that tiles this one, of those with no more paired anions. So the film is also started from that lowest slab, strained to fit, and relaxed and run in the same way as the search's. It ends 0.34 J/m² lower, so the work of separation, the film's bare levels and the dipole are that film's. The field that carries the film's band edges to the interface in the joined cell is still fitted with the search's own film. Band edges are those of the unstrained bulk crystals in HSE06, plus any spin–orbit shift, lined up by the atoms' potentials in each slab's middle, and followed to the interface along any field there. The spin–orbit shifts of BiAlO₃ are HSE06's own, on that build. They're how far the whole zone's edges move, against the mean potential, when the coupling is turned on. The spin–orbit shifts of AlSb are from r²SCAN in VASP.", "check_against_measurements": {"summary": "The valence offsets were compared with published measurements on 103 pairs, whatever face was measured, and the conduction offsets on 40, many of them derived from measured gaps. They were 0.91 and 0.93 eV off (root mean square). Half of the valence offsets were within 0.38 eV, but 19 missed by over 1 eV, and the worst by 3.9 eV. Sorted afterwards, those with a face that is said to be made neutral by a partly filled plane, or with a warning of a field, did no better than predicting no change, and those with a gap of over 6 eV were about 1.2 eV off. The work and the dipole are unchecked. About a fifth of the library was added after this comparison: most of its magnets, ordered alloys and semimetals, every crystal of over 24 atoms, and those with Pr, Nd or a noble gas.", "properties": {"valence offset": {"bar": "missed, with a mean error in a change of 0.92 eV, against a bar of 0.35 and 1.76 for predicting no change", "least_change_taken_as_resolved": "0.95 eV"}, "conduction offset": {"bar": "missed, with a mean error in a change of 0.70 eV, against a bar of 0.35 and 1.42 for predicting no change", "least_change_taken_as_resolved": "0.95 eV"}}}, "known_limit": "Our DFT code often warns that a k-mesh, which is shifted off Γ, lacks the crystal's symmetry. For 107 bulk crystals with that warning, the HSE06 gaps were within 0.1 eV of VASP's. Its effect on the slabs is untested.", "warnings": ["Nothing tests how far the two crystals would react in time, or whether this interface could be grown. Other faces, endings or oxygen contents can give very different values."], "caution": "Some of these results are doubtful; see the notes after them.", "substrate": {"formula": "AlSb", "space_group": "F-43m", "lattice_lengths_A": [6.165, 6.165, 6.165], "face": "(110)", "cells_in_the_ending": 1, "outer_planes_before_relaxing": "AlSb, AlSb at 2.2 Å", "on_the_relaxed_bare_face": "each element's outermost atom lies at a depth of 0.0 Å for Sb and 0.8 Å for Al", "hse06_gap_eV": 1.55, "r2scan_rvv10_gap_without_spin_orbit_coupling_eV": 1.45, "spin_orbit_coupling_included": true, "bare_ionisation_energy_eV": 5.07, "bare_electron_affinity_eV": 3.51}, "film": {"formula": "BiAlO3", "space_group": "R3c", "lattice_lengths_A": [5.351, 5.351, 13.242], "face": "(11-20)", "cells_in_the_ending": 1, "outer_planes_before_relaxing": "O₂, Bi₂Al₂O at 1.2 Å, O at 1.5 Å, O₄ at 2.6 Å (the cut goes through a plane of O₄, and leaves it partly filled, with O₂)", "on_the_relaxed_bare_face": "each element's outermost atom lies at a depth of 0.0 Å for Bi, 0.7 Å for O and 2.0 Å for Al", "note": "The lattice lengths are the unstrained crystal's, and the bare levels the strained film's.", "hse06_gap_eV": 3.56, "r2scan_rvv10_gap_without_spin_orbit_coupling_eV": 3.33, "spin_orbit_coupling_included": true, "bare_ionisation_energy_eV": 6.3, "bare_electron_affinity_eV": 2.74}, "fit": "2 cells of BiAlO₃(11-20) on 3 of AlSb(110), with [2-201] along [1-1-2], in 80.6 Å² and 206 atoms; the film is strained by −0.2% and −1.2% in the plane and +0.4% along its normal", "values": {"valence_offset_eV": -2.95, "conduction_offset_eV": -0.94, "work_of_separation_J_per_m2": 1.24, "shortest_distance_across_A": 1.76, "interface_dipole_eV": -1.71, "alignment": "staggered (type II), with the lower conduction edge in BiAlO₃ and the higher valence edge in AlSb"}, "standard_errors": {}, "definitions": {"valence_offset_eV": "The film's valence edge less the substrate's.", "conduction_offset_eV": "The film's conduction edge less the substrate's.", "work_of_separation_J_per_m2": "The energy to part the interface into two relaxed slabs, with the film still strained.", "shortest_distance_across_A": "The shortest distance between an atom of the substrate and one of the film.", "interface_dipole_eV": "How far joining raises the film's levels against the substrate's, from where a common vacuum level puts them."}, "search": ["the learned potential PET-MAD, with D3's dispersion, relaxed 96 placings of 3 pairs of endings, and has a work of separation of 1.58 J/m² for this one, against its own bare slabs", "AlSb ends, before relaxing and in one cell of its face, in AlSb, AlSb at 2.2 Å", "BiAlO₃ ends, before relaxing and in one cell of its face, in O₂, Bi₂Al₂O at 1.2 Å, O at 1.5 Å, O₄ at 2.6 Å (the cut goes through a plane of O₄, and leaves it partly filled, with O₂)"], "other_endings": ["with BiAlO₃ ending in O₂, Bi₂Al₂O at 1.4 Å, O at 1.7 Å, O₄ at 2.8 Å (the cut goes through a plane of O₄, and leaves it partly filled, with O₂), the search's own cells rank 0.36 J/m² behind in the same DFT, and that pair was taken no further", "with BiAlO₃ ending in O₂, Bi₂Al₂O at 1.4 Å, O at 1.6 Å, O₄ at 2.7 Å (the cut goes through a plane of O₄, and leaves it partly filled, with O₂), the search's own cells rank 0.49 J/m² behind in the same DFT, and that pair was taken no further"], "bonding": "shortest distance across 1.76 Å (O–Al, the film's atom first); contacts within 1.17 times their covalent radii and 0.7 Å of both atoms' shortest: O–Al 5.0 per nm² at 1.76–1.89 Å, Bi–Sb 3.7 per nm² at 2.88–3.05 Å", "structure": {"cell_A": [[4.359, 6.165, 0.0], [-8.719, 6.165, 0.0], [0.0, 0.0, 56.0]], "symbols": "Al Sb Al Sb Al Sb Al Sb Al Sb Al Sb Al Sb Al Sb Al Sb Al Sb Al Sb Al Sb Al Sb Al Sb Al Sb Al Sb Al Sb Al Sb Al Sb Al Sb Al Sb Al Sb Al Sb Al Sb Al Sb Al Sb Al Sb Al Sb Al Sb Al Sb Al Sb Al Sb Al Sb O O O Bi Bi Al Al O O O O O O Bi Bi Al Al O O O O O O Bi Bi Al Al O O O O O O Bi Bi Al Al O O O O O O Bi Bi Al Al O O O O O O Bi Bi Al Al O O O O O O Bi Bi Al Al O O O O O O Bi Bi Al Al O O O O O O Bi Bi Al Al O O O O O O Bi Bi Al Al O O O O O O Bi Bi Al Al O O O O O O Bi Bi Al Al O O O O O O Bi Bi Al Al O O O O O O Bi Bi Al Al O O O", "substrate_atoms": 66, "positions_from_the_learned_potential_A": [[-4.37, 6.65, 7.71], [-2.18, 7.9, 6.9], [-2.18, 9.22, 9.23], [-4.36, 10.77, 9.37], [-4.36, 6.19, 11.53], [-2.18, 7.74, 11.48], [-2.18, 9.25, 13.69], [-4.36, 10.79, 13.69], [-4.36, 6.17, 15.87], [-2.18, 7.71, 15.87], [-2.18, 9.25, 18.05], [-4.36, 10.79, 18.05], [-4.36, 6.17, 20.23], [-2.18, 7.71, 20.23], [-2.18, 9.25, 22.41], [-4.36, 10.79, 22.41], [-4.35, 6.12, 24.64], [-2.21, 7.74, 24.61], [-2.18, 9.28, 26.84], [-4.36, 10.88, 26.97], [-4.48, 6.02, 29.66], [-2.19, 7.34, 28.75], [-0.01, 0.49, 7.71], [-6.54, 7.9, 6.9], [-6.54, 9.22, 9.23], [0.0, 4.61, 9.37], [-0.0, 0.02, 11.53], [-6.54, 7.74, 11.48], [-6.54, 9.25, 13.69], [0.0, 4.62, 13.69], [0.0, 0.0, 15.87], [-6.54, 7.71, 15.87], [-6.54, 9.25, 18.05], [0.0, 4.62, 18.05], [-8.72, 6.17, 20.23], [-6.54, 7.71, 20.23], [2.18, 3.08, 22.41], [0.0, 4.62, 22.41], [-4.34, 12.28, 24.67], [-6.51, 7.66, 24.5], [-6.42, 9.26, 26.6], [0.02, 4.43, 26.62], [-0.14, 0.51, 29.0], [-6.45, 7.61, 28.61], [-0.01, 6.65, 7.71], [-2.18, 1.73, 6.9], [-2.18, 3.06, 9.23], [-4.36, 4.61, 9.37], [-0.0, 6.19, 11.53], [-2.18, 1.57, 11.48], [-2.18, 3.08, 13.69], [-4.36, 4.62, 13.69], [0.0, 6.17, 15.87], [-2.18, 1.54, 15.87], [-2.18, 3.08, 18.05], [-4.36, 4.62, 18.05], [0.0, 6.17, 20.23], [-2.18, 1.54, 20.23], [-2.18, 3.08, 22.41], [-4.36, 4.62, 22.41], [-0.03, 6.17, 24.59], [2.18, 7.64, 24.5], [-2.34, 3.17, 26.51], [-4.4, 4.74, 26.91], [0.11, 5.97, 28.73], [-2.44, 1.72, 28.65], [-1.85, 6.98, 49.07], [-6.56, 5.83, 49.1], [-2.24, 9.55, 48.26], [0.41, 7.93, 48.25], [-2.05, 5.05, 48.12], [-5.47, 4.95, 47.91], [-2.95, 7.89, 47.94], [-4.08, 6.2, 47.92], [-4.4, 8.77, 47.01], [-4.38, 3.76, 46.88], [-6.47, 5.38, 46.48], [-2.16, 7.36, 46.41], [-2.23, 4.91, 45.65], [-3.96, 6.39, 45.32], [-1.78, 9.49, 45.34], [-0.94, 6.37, 45.39], [-3.14, 3.28, 45.37], [0.02, 7.94, 45.1], [-4.36, 4.26, 44.19], [-4.37, 8.47, 44.1], [-2.2, 6.9, 43.9], [-6.55, 5.8, 43.85], [-2.2, 9.53, 42.88], [0.4, 7.92, 42.66], [-1.78, 4.84, 42.67], [-5.33, 4.85, 42.66], [-3.15, 7.93, 42.66], [-4.38, 6.45, 42.44], [-4.37, 8.88, 41.47], [-4.38, 3.88, 41.38], [-6.56, 5.42, 41.26], [-2.19, 7.34, 41.17], [-2.2, 4.91, 40.2], [-3.96, 6.38, 39.97], [-1.78, 9.46, 39.98], [-0.97, 6.39, 39.97], [-3.15, 3.31, 39.97], [-0.02, 7.99, 39.75], [-4.37, 4.26, 38.78], [-4.38, 8.5, 38.69], [-2.2, 6.96, 38.57], [-6.55, 5.8, 38.48], [-2.2, 9.53, 37.51], [0.4, 7.92, 37.29], [-1.78, 4.84, 37.29], [-5.33, 4.85, 37.29], [-3.15, 7.93, 37.29], [-4.38, 6.45, 37.06], [-4.37, 8.89, 36.18], [-4.38, 3.9, 35.97], [-6.59, 5.47, 35.89], [-2.2, 7.37, 35.76], [-2.19, 4.92, 34.9], [-3.95, 6.31, 34.65], [-1.75, 9.35, 34.59], [-0.97, 6.37, 34.49], [-3.13, 3.29, 34.52], [-0.02, 7.97, 34.36], [-4.19, 4.29, 33.32], [-4.3, 8.57, 33.49], [-2.29, 6.85, 33.11], [-6.49, 5.73, 33.1], [-2.05, 9.38, 32.12], [-0.3, 8.41, 30.73], [-1.69, 4.5, 31.8], [-5.3, 4.91, 32.09], [-3.35, 7.96, 32.08], [-4.4, 6.49, 31.45], [-4.37, 8.94, 30.89], [-4.96, 4.43, 30.35], [2.51, 3.9, 49.07], [-2.2, 2.75, 49.1], [2.12, 6.47, 48.26], [-3.95, 11.01, 48.25], [-6.41, 8.13, 48.12], [-1.11, 1.87, 47.91], [1.41, 4.8, 47.94], [0.28, 3.12, 47.92], [-0.04, 5.69, 47.01], [-0.02, 0.68, 46.88], [-2.11, 2.3, 46.48], [2.2, 4.28, 46.41], [-6.59, 7.99, 45.65], [0.4, 3.31, 45.32], [2.58, 6.41, 45.34], [-5.3, 9.45, 45.39], [-7.5, 6.36, 45.37], [-4.34, 11.03, 45.1], [-0.01, 1.17, 44.19], [-0.01, 5.38, 44.1], [2.16, 3.82, 43.9], [-2.19, 2.72, 43.85], [2.16, 6.45, 42.88], [-3.96, 11.0, 42.66], [-6.14, 7.92, 42.67], [-0.97, 1.77, 42.66], [1.21, 4.85, 42.66], [-0.02, 3.36, 42.44], [-0.01, 5.8, 41.47], [-0.03, 0.79, 41.38], [-2.2, 2.34, 41.26], [2.17, 4.26, 41.17], [-6.56, 7.99, 40.2], [0.4, 3.3, 39.97], [2.58, 6.38, 39.98], [-5.33, 9.48, 39.97], [-7.51, 6.39, 39.97], [-4.38, 11.07, 39.75], [-0.01, 1.17, 38.78], [-0.03, 5.42, 38.69], [2.15, 3.88, 38.57], [-2.19, 2.72, 38.48], [2.16, 6.45, 37.51], [-3.96, 11.0, 37.29], [-6.14, 7.92, 37.29], [-0.97, 1.77, 37.29], [1.21, 4.85, 37.29], [-0.02, 3.36, 37.06], [0.01, 5.79, 36.04], [-0.02, 0.89, 35.96], [-2.18, 2.35, 35.86], [2.15, 4.24, 35.73], [-6.57, 8.05, 34.75], [0.25, 3.14, 34.73], [2.53, 6.4, 34.68], [-5.27, 9.41, 34.74], [-7.44, 6.38, 34.53], [-4.47, 11.05, 34.4], [0.02, 1.1, 33.44], [-0.13, 5.28, 33.17], [2.31, 4.1, 32.3], [-1.9, 2.9, 33.21], [2.02, 6.75, 32.23], [-4.14, 10.82, 32.04], [-6.41, 8.24, 31.45], [-0.92, 1.56, 31.99], [1.14, 5.34, 31.89], [-0.2, 3.03, 31.32], [0.19, 5.54, 30.43], [-0.14, 0.36, 30.74]], "relaxed_positions_A": [[-4.37, 6.65, 7.71], [-2.18, 7.9, 6.9], [-2.18, 9.22, 9.23], [-4.36, 10.77, 9.37], [-4.36, 6.19, 11.53], [-2.18, 7.74, 11.48], [-2.18, 9.25, 13.69], [-4.36, 10.79, 13.69], [-4.36, 6.17, 15.87], [-2.18, 7.71, 15.87], [-2.18, 9.25, 18.05], [-4.36, 10.79, 18.05], [-4.36, 6.17, 20.23], [-2.18, 7.71, 20.23], [-2.18, 9.25, 22.41], [-4.36, 10.79, 22.41], [-4.35, 6.13, 24.63], [-2.2, 7.74, 24.63], [-2.16, 9.29, 26.84], [-4.36, 10.88, 26.97], [-4.43, 5.96, 29.6], [-2.16, 7.37, 28.81], [-0.01, 0.49, 7.71], [-6.54, 7.9, 6.9], [-6.54, 9.22, 9.23], [0.0, 4.61, 9.37], [-0.0, 0.02, 11.53], [-6.54, 7.74, 11.48], [-6.54, 9.25, 13.69], [0.0, 4.62, 13.69], [0.0, 0.0, 15.87], [-6.54, 7.71, 15.87], [-6.54, 9.25, 18.05], [0.0, 4.62, 18.05], [-8.72, 6.17, 20.23], [-6.54, 7.71, 20.23], [2.18, 3.08, 22.41], [0.0, 4.62, 22.41], [-4.34, 12.29, 24.65], [-6.51, 7.65, 24.5], [-6.41, 9.26, 26.57], [0.03, 4.42, 26.63], [-0.11, 0.47, 28.98], [-6.42, 7.58, 28.59], [-0.01, 6.65, 7.71], [-2.18, 1.73, 6.9], [-2.18, 3.06, 9.23], [-4.36, 4.61, 9.37], [-0.0, 6.19, 11.53], [-2.18, 1.57, 11.48], [-2.18, 3.08, 13.69], [-4.36, 4.62, 13.69], [0.0, 6.17, 15.87], [-2.18, 1.54, 15.87], [-2.18, 3.08, 18.05], [-4.36, 4.62, 18.05], [0.0, 6.17, 20.23], [-2.18, 1.54, 20.23], [-2.18, 3.08, 22.41], [-4.36, 4.62, 22.41], [-0.03, 6.16, 24.59], [2.18, 7.64, 24.51], [-2.32, 3.16, 26.52], [-4.38, 4.75, 26.93], [0.1, 5.93, 28.74], [-2.43, 1.71, 28.67], [-1.87, 7.0, 49.04], [-6.58, 5.85, 49.07], [-2.27, 9.57, 48.23], [0.38, 7.95, 48.22], [-2.07, 5.07, 48.09], [-5.49, 4.98, 47.88], [-2.97, 7.91, 47.91], [-4.1, 6.22, 47.89], [-4.42, 8.79, 46.98], [-4.41, 3.78, 46.85], [-6.49, 5.4, 46.45], [-2.18, 7.38, 46.38], [-2.25, 4.93, 45.62], [-3.98, 6.41, 45.29], [-1.8, 9.51, 45.31], [-0.96, 6.39, 45.36], [-3.16, 3.3, 45.34], [-0.0, 7.96, 45.07], [-4.39, 4.28, 44.16], [-4.39, 8.49, 44.07], [-2.22, 6.92, 43.87], [-6.57, 5.82, 43.82], [-2.22, 9.55, 42.85], [0.38, 7.94, 42.63], [-1.8, 4.86, 42.64], [-5.35, 4.87, 42.63], [-3.17, 7.96, 42.63], [-4.4, 6.47, 42.41], [-4.39, 8.9, 41.44], [-4.41, 3.9, 41.35], [-6.59, 5.44, 41.23], [-2.21, 7.36, 41.14], [-2.22, 4.93, 40.17], [-3.98, 6.4, 39.94], [-1.8, 9.48, 39.95], [-0.99, 6.42, 39.94], [-3.17, 3.33, 39.94], [-0.04, 8.01, 39.72], [-4.39, 4.28, 38.75], [-4.41, 8.52, 38.66], [-2.23, 6.98, 38.54], [-6.57, 5.82, 38.45], [-2.22, 9.55, 37.48], [0.38, 7.94, 37.26], [-1.8, 4.86, 37.26], [-5.35, 4.87, 37.26], [-3.17, 7.96, 37.26], [-4.4, 6.47, 37.03], [-4.4, 8.92, 36.17], [-4.4, 3.9, 35.96], [-6.61, 5.48, 35.88], [-2.23, 7.4, 35.72], [-2.2, 4.94, 34.9], [-3.97, 6.33, 34.59], [-1.77, 9.37, 34.53], [-0.98, 6.39, 34.48], [-3.15, 3.3, 34.5], [-0.04, 7.99, 34.33], [-4.19, 4.3, 33.3], [-4.27, 8.56, 33.49], [-2.3, 6.86, 33.07], [-6.48, 5.74, 33.1], [-2.08, 9.43, 32.11], [-0.2, 8.36, 30.79], [-1.69, 4.51, 31.77], [-5.3, 4.91, 32.06], [-3.36, 7.97, 32.03], [-4.44, 6.51, 31.41], [-4.4, 8.99, 30.88], [-4.85, 4.38, 30.37], [2.49, 3.92, 49.04], [-2.22, 2.77, 49.07], [2.09, 6.49, 48.23], [-3.98, 11.03, 48.22], [-6.43, 8.16, 48.09], [-1.13, 1.89, 47.88], [1.39, 4.82, 47.91], [0.26, 3.14, 47.89], [-0.06, 5.71, 46.98], [-0.05, 0.7, 46.85], [-2.13, 2.32, 46.45], [2.18, 4.3, 46.38], [-6.61, 8.02, 45.62], [0.38, 3.33, 45.29], [2.56, 6.43, 45.31], [-5.32, 9.47, 45.36], [-7.52, 6.39, 45.34], [-4.36, 11.05, 45.07], [-0.03, 1.2, 44.16], [-0.04, 5.41, 44.07], [2.14, 3.84, 43.87], [-2.21, 2.74, 43.82], [2.14, 6.47, 42.85], [-3.98, 11.02, 42.63], [-6.16, 7.94, 42.64], [-0.99, 1.79, 42.63], [1.19, 4.87, 42.63], [-0.04, 3.39, 42.41], [-0.03, 5.82, 41.44], [-0.05, 0.81, 41.35], [-2.23, 2.36, 41.23], [2.15, 4.28, 41.14], [-6.58, 8.01, 40.17], [0.38, 3.32, 39.94], [2.56, 6.4, 39.95], [-5.35, 9.5, 39.94], [-7.53, 6.42, 39.94], [-4.4, 11.09, 39.72], [-0.03, 1.2, 38.75], [-0.05, 5.44, 38.66], [2.13, 3.9, 38.54], [-2.21, 2.74, 38.45], [2.14, 6.47, 37.48], [-3.98, 11.02, 37.26], [-6.16, 7.94, 37.26], [-0.99, 1.79, 37.26], [1.19, 4.87, 37.26], [-0.04, 3.39, 37.03], [-0.02, 5.83, 36.04], [-0.04, 0.9, 35.95], [-2.21, 2.36, 35.84], [2.12, 4.27, 35.7], [-6.58, 8.06, 34.76], [0.24, 3.15, 34.68], [2.53, 6.41, 34.63], [-5.29, 9.42, 34.69], [-7.44, 6.39, 34.51], [-4.47, 11.07, 34.4], [0.02, 1.12, 33.44], [-0.13, 5.29, 33.19], [2.3, 4.07, 32.44], [-1.92, 2.9, 33.19], [2.06, 6.71, 32.21], [-4.17, 10.83, 32.02], [-6.43, 8.21, 31.4], [-0.9, 1.56, 31.96], [1.15, 5.3, 31.92], [-0.17, 3.05, 31.35], [0.2, 5.54, 30.46], [-0.09, 0.38, 30.73]], "largest_force_eV_per_A": 0.058}, "notes_on_the_results": {"warnings": ["BiAlO₃'s bare levels, and so the dipole, are those of its partly filled plane, and may be far from a real surface's. So may the line-up, where the crystals hardly bond.", "The joined cell has rearranged, moving an atom of Bi in BiAlO₃ by 1.3 Å, and another search could end elsewhere.", "Alone, the slab of BiAlO₃ has rearranged, moving an atom of Bi by 2.4 Å. Its bare levels are that slab's, and the work is measured against it.", "The joined cell is the search's own, and wasn't started again from the lower bare film, so it may not be the lowest. A lower one would have a higher work, and could have another line-up and dipole.", "The comparison with measurements had each search's own bare slabs and joined cell, so it doesn't test a work that is found this way.", "The comparison with measurements had no search of the whole zone, and took every spin–orbit shift from r²SCAN, so it doesn't test how the edges of BiAlO₃ are found here."]}, "run_times": ["structure search with the learned potential PET-MAD and D3 (206 atoms): 1,460 s on 16 vCPUs (AMD EPYC).", "r²SCAN+rVV10 potentials and edges of a bulk crystal in our DFT code, 2 runs (2 to 10 atoms): 5 to 8 s each on 16 vCPUs (AMD EPYC).", "HSE06 band edges of a bulk crystal in our DFT code, 2 runs (2 to 10 atoms): 10 to 15 s each on 16 vCPUs (AMD EPYC).", "r²SCAN+rVV10 relaxation of a slab in our DFT code, 7 runs (66 to 206 atoms): 23 to 1,763 s each on 16 vCPUs (AMD EPYC, Intel Xeon).", "r²SCAN+rVV10 single point of a slab in our DFT code, 7 runs (66 to 206 atoms): 39 to 624 s each on 16 vCPUs (AMD EPYC, Intel Xeon).", "r²SCAN+rVV10 relaxation of the film that starts from the table's slab in our DFT code (140 atoms): 185 s on 16 vCPUs (Intel Xeon).", "r²SCAN+rVV10 single point of the film that starts from the table's slab in our DFT code (140 atoms): 89 s on 16 vCPUs (Intel Xeon).", "HSE06 band edges of AlSb, at listed points and over the zone, in our DFT code (2 atoms): 10 s on 16 vCPUs (AMD EPYC).", "HSE06 band edges of BiAlO₃, at listed points and over the zone, in our DFT code (10 atoms): 27 s on 16 vCPUs (AMD EPYC).", "HSE06 band edges of BiAlO₃ over the zone, without and with spin–orbit coupling, each started from r²SCAN, in our DFT code (10 atoms): 549 s on 16 vCPUs (Intel Xeon)."]}